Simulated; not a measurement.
{"formula": "Ba2Ca2P2Se", "space_group": "I4/mmm", "property": "phonon spectrum", "method": {"name": "harmonic phonons by finite displacements in r²SCAN+rVV10", "program": "Our DFT code for the forces and phonopy 4.13 for the interpolation, with our own scripts for the force constants and sums", "known_error": "In our tests of r²SCAN, 11 of 136 crystals with a measured structure had an imaginary mode, and in 7 crystals whose lowest mode was at 20i to 73i cm⁻¹, VASP's lay within 9 cm⁻¹ of it."}, "notes": ["The force constants are from frozen waves at 4 distinct wavevectors, on a superlattice that is at least 10 Å across.", "The LO–TO splitting is from Born charges and ε∞ found by perturbation theory in our DFT code with r²SCAN.", "The optical frequencies at Γ are without the shift of the longitudinal modes.", "The zone's boundary is listed only where a wave doubles the cell.", "The dispersion's lines are in the reciprocal axes of the conventional cell, and run from Γ up to the wave that doubles the primitive cell. A point with * is interpolated, which is least sure for the lowest branches, and can make a real mode imaginary. At ζ = 0 the longitudinal modes have their shift for that direction.", "A negative frequency is an imaginary one.", "Wavevectors q are in the reciprocal axes of the conventional cell."], "caution": "Some of these results are doubtful; see the notes after them.", "structure": {"cell": {"a": 5.207, "c": 16.902}, "sites": [["Ba", "4e", 0, 0, 0.1854], ["Ca", "4c", 0, 0.5, 0], ["P", "4e", 0, 0, 0.3754], ["Se", "2a", 0, 0, 0]], "relaxed_in": "r²SCAN+rVV10", "starting_structure": "a guess, made by putting other elements into a structure that a learned potential had relaxed, and scaling its cell"}, "values": {"has_imaginary_modes": true, "most_imaginary_frequency_cm-1": -129, "most_imaginary_at": "q = (1/2, 1/2, 0)", "highest_frequency_cm-1": 402, "optical_frequencies_at_gamma_cm-1": [-93, -93, -45, -45, -29, 18, 18, 71, 71, 86, 117, 121, 121, 155, 169, 211, 394, 394], "highest_longitudinal_frequency_at_gamma_cm-1": 402, "frequencies_at_zone_boundary_cm-1": {"q = (1/2, 1/2, 0)": [-129, -73, -65, -53, -50, 29, 36, 57, 104, 115, 120, 129, 131, 139, 150, 165, 204, 233, 233, 329, 386], "q = (0, 0, 1)": [-88, -88, -48, -48, -30, -27, -27, 51, 51, 58, 58, 70, 99, 114, 121, 121, 160, 205, 234, 394, 394], "q = (1/2, 0, 1/2)": [-78, -75, -53, -47, 27, 29, 51, 54, 82, 86, 89, 91, 118, 134, 137, 159, 176, 194, 236, 362, 394]}, "dispersion_cm-1": {"(ζ, 0, 0)": {"ζ = 0": [-93, -50, -45, -29, 0, 0, 0, 18, 18, 71, 71, 86, 100, 117, 121, 155, 161, 169, 211, 394, 402], "ζ = 1/4*": [-86, -56, -50, -37, -25, 28, 32, 43, 59, 65, 89, 112, 114, 115, 147, 156, 168, 174, 206, 387, 394], "ζ = 1/2*": [-78, -75, -52, -48, 27, 29, 52, 54, 66, 89, 91, 104, 113, 127, 147, 159, 171, 196, 236, 362, 394], "ζ = 3/4*": [-83, -58, -55, -54, -35, 37, 52, 52, 56, 58, 89, 100, 105, 114, 122, 160, 174, 188, 216, 384, 394], "ζ = 1": [-88, -88, -48, -48, -30, -27, -27, 51, 51, 58, 58, 70, 99, 114, 121, 121, 160, 205, 234, 394, 394]}, "(ζ, ζ, 0)": {"ζ = 0": [-93, -50, -45, -29, 0, 0, 0, 18, 18, 71, 71, 86, 100, 117, 121, 155, 161, 169, 211, 394, 402], "ζ = 1/8*": [-95, -44, -41, -34, -32, 22, 23, 44, 51, 63, 87, 101, 112, 123, 134, 155, 159, 168, 207, 387, 401], "ζ = 1/4*": [-109, -55, -53, -44, 25, 27, 30, 45, 85, 87, 112, 113, 120, 150, 154, 167, 169, 170, 204, 369, 396], "ζ = 3/8*": [-124, -68, -61, -47, -41, 28, 36, 53, 105, 108, 112, 127, 132, 139, 152, 165, 199, 212, 218, 344, 389], "ζ = 1/2": [-129, -73, -65, -53, -50, 29, 36, 57, 104, 115, 120, 129, 131, 139, 150, 165, 204, 233, 233, 329, 386]}, "(0, 0, ζ)": {"ζ = 0": [-93, -93, -45, -45, -29, 0, 0, 0, 18, 18, 71, 71, 117, 121, 121, 124, 157, 211, 232, 394, 394], "ζ = 1/4*": [-92, -92, -45, -45, -29, -16, -16, 26, 26, 26, 70, 70, 110, 121, 121, 127, 157, 210, 232, 394, 394], "ζ = 1/2*": [-91, -91, -46, -46, -30, -22, -22, 36, 36, 49, 67, 67, 101, 121, 121, 126, 158, 208, 233, 394, 394], "ζ = 3/4*": [-89, -89, -48, -48, -30, -26, -26, 45, 45, 62, 62, 65, 96, 120, 121, 121, 160, 206, 234, 394, 394], "ζ = 1": [-88, -88, -48, -48, -30, -27, -27, 51, 51, 58, 58, 70, 99, 114, 121, 121, 160, 205, 234, 394, 394]}}, "density_of_states": {"bin_width_cm-1": 25, "percent_of_modes": [3, 9, 8, 7, 13, 8, 9, 5, 4, 2, 0, 0, 0, 1, 2, 6, 0], "percent_imaginary": 22.5}, "mean_frequency_cm-1": null, "zero_point_energy_meV_per_atom": null, "vibrational_entropy_J_per_K_mol_atoms": null, "isochoric_heat_capacity_J_per_K_mol_atoms": null}, "ground_state": {"method": "r²SCAN+rVV10", "program": "our DFT code", "energy_above_hull_meV_per_atom": 349, "magnetic_order": "none"}, "notes_on_the_results": {"notes": ["There are imaginary modes at 4 of the 4 wavevectors that were calculated. The lowest calculated mode is 129i cm⁻¹ at q = (1/2, 1/2, 0). It has 100% of its kinetic energy on Ca, and moves the atoms mostly perpendicular to c. Ca moves furthest. So the crystal would distort at 0 K, unless zero-point motion prevents it. Heat can make such a structure stable, which harmonic phonons can't show.", "The sums over the modes don't count as values, since they need every mode to be real. With every imaginary mode, which is 22.5% of all, taken as a real one of the same size, the sums over the zone give a mean frequency of 127 cm⁻¹, a zero-point energy of 23.7 meV per atom, and at 298 K an entropy of 45.0 and a heat capacity of 23.8 J/(K·mol of atoms). The lowest gap in the spectrum runs from 236 to 329 cm⁻¹.", "The remaining notes are on the crystal's structure and ground state.", "At its size, the gap in r²SCAN+rVV10 is typically 20 to 40% too narrow, by our tests, and can be under half the real one."]}, "run_times": {"this_property": ["Our DFT code, r²SCAN+rVV10 single point (7 atoms, 256 k-points): 14 s on 4 vCPUs (AMD EPYC).", "Our DFT code, r²SCAN+rVV10 single point, 24 runs: from 11 s (7 atoms, 256 k-points) to 39 s (14 atoms, 128 k-points) on 16 vCPUs (AMD EPYC), summing to 8.8 min.", "Our DFT code, r²SCAN DFPT permittivity and Born charges with their ground state (7 atoms, 100 k-points, further k-points of its own for the field's response): 27 s on 16 vCPUs (AMD EPYC).", "phonopy, phonon spectrum and thermal properties from given force constants (7 atoms): 2 s on 4 vCPUs (AMD EPYC).", "phonopy, phonon density of states from given force constants (7 atoms): 1 s on 4 vCPUs (AMD EPYC).", "phonopy, phonon dispersion from given force constants (7 atoms): 1 s on 4 vCPUs (AMD EPYC).", "Together these used 2.5 vCPU-hours."]}}